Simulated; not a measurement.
{"subject": "Diffusion of As in place of Si, with one Si vacancy, along the (103)[010] symmetric tilt boundary of MoSi2 (C11b)", "series": ["Vacancies, alone or with a guest, diffusing along the (103)[010] symmetric tilt boundary of MoSi2 (C11b), in which the moving element changes", "Diffusion of As in place of Si, with one Si vacancy, along grain boundaries of MoSi2 (C11b), in which the boundary changes"], "method": "Plane-wave PAW r²SCAN, at a cutoff of 450 eV, with no spin–orbit coupling, zero-point energy, tunnelling or entropy. The periodic cell has 180 sites and one defect, 10.1 Å from its images. Its size is fixed, as are the atoms at its second boundary, 12.1 Å away. The perfect crystal's cell has 81 sites, and meshes that are about as dense. The perfect crystal's lowest form was also relaxed in r²SCAN in a cell of 432 sites. That changes its lowest energy by -0.36 eV in r²SCAN, -0.28 eV in PBEsol and -0.29 eV in RPBE, and the segregation energies count from there. The perfect crystal's barriers are still the smaller cell's. A learned potential proposed the defect's forms and the hops between them, some of several atoms at once, within about 4.5 Å of the boundary. An optimiser of ours then relaxed on r²SCAN's forces the forms that might be lowest, and the forms and saddles of the lowest routes, aiming at 0.03 eV/Å, on 4 k-points and with a Gaussian smearing of 0.25 eV. Those runs had no spin. It passed by those of the host's hops that the potential, corrected by the case's DFT results, put about 0.3 eV or more under their route's top. Hops in which atoms pass from site to site in a ring round the cell, or that take an antisite about half its width from the rest of the defect, were left out. Each relaxed hop was traced from end to end, in steps that move no atom by more than about 1 Å, so a short one may have no points but its ends and its top. No frequencies were calculated. Each energy is a single point on 24 k-points, with a search for lower electronic states, extrapolated from a smearing of 0.15 eV. There the program solves a few k-points and interpolates to the rest, and the search's trials take a coarser mesh. The other methods are such single points on r²SCAN's deciding structures, on 24 k-points, scaled to their own volume of MoSi2: PBEsol (300 eV, lengths × 0.9978) and RPBE (300 eV, lengths × 1.0101). Lengths, charges and moments are r²SCAN's. A route is a chain of hops that carries As on without end, at least partly along the named direction, and its migration barrier is its highest point over that defect's lowest form. A guest and its vacancy or extra atom travel together, within about half the cell's width, so routes on which they part are left out. Of the host's atoms only Si was sent from site to site, so forms and routes with antisites weren't sought, though any that turned up count. They could raise or lower the barrier. Each migration barrier counts from the lowest state in its own cell, so where the boundary binds the mover it can have a higher one than the crystal and still carry more.", "known_errors": "In random cases without a gap, a second search, twice as hard and on another potential, changed the easiest direction's value by 0.03 eV on average (2% of the mean value), and by over 0.1 eV in 4 of 32, and the other direction's by 0.02 eV on average (1% of the mean value), and by over 0.1 eV in 3 of 32. In tests, mostly of metals' grain boundaries, a new search in a cell of about twice the area changed the easiest direction's value by 0.15 eV on average (8% of the mean value), and by over 0.1 eV in 7 of 12, and the other direction's by 0.13 eV on average (6% of the mean value), and by over 0.1 eV in 3 of 11. One ordered boundary or interface at 0 K isn't a real one, which is more disordered and has many routes. In MoSi2 and WSi2 a defect's energy can converge slowly with the cell's size. So a weak binding's sign may differ at a lower coverage. ", "lab_check": "Too few measurements could be compared to pass or fail our migration barriers in conducting compounds. The mean error of r²SCAN was 1.56 eV for 3 loosely measured activation energies of guests in films of TiN (205% of their size, with all of ours too high). Such measurements disagree widely, and a film may have open gaps between its grains.", "clean_boundary": {"method": "r²SCAN", "crystal": "C11b", "disorientation_deg": 78.4, "energy_J_m2": 0.788, "excess_volume_A": -0.0, "work_of_separation_J_m2": 4.03, "roomiest_hole_radius_A": 1.75, "roomiest_hole_radius_in_the_bulk_A": 1.73, "repeat_in_coincidence_cells": 1, "found_by": "A search of 3,470 trials on interatomic potentials, ranked by the learned PET-MAD, varied the grains' slide, the boundary's number of atoms and its repeat, at the crystal's composition. r²SCAN relaxed the lowest candidates, and this is the lowest of those that ended soundly, or the simplest that ties with it."}, "in_the_perfect_crystal": [{"defect": "As in place of Si, with one Si vacancy", "searched": {"PET-MAD": {"starts": 42, "forms": 11, "paths": 16}, "r²SCAN": {"forms": 3, "paths": 2}}, "forms": [{"form": "A", "As": {"neighbours_A": {"Mo": [2.57, 2.57, 2.57, 2.57, 2.78], "Si": [2.75, 2.75, 2.75, 2.75, 3.22, 3.22, 3.22, 3.22]}, "next_atom_beyond_those_A": 3.96, "Voronoi_volume_A3": 15.5, "from_the_nearest_Si_site_A": 0.18, "Bader_charge_e": -0.56}, "emptiest_Si_site_before_it_was_emptied": {"neighbours_A": {"Si": [2.58, 2.63, 2.63, 2.63, 2.63, 3.2, 3.2, 3.2, 3.2], "Mo": [2.6, 2.6, 2.6, 2.6, 2.62]}, "next_atom_beyond_those_A": 4.11, "Voronoi_volume_A3": 13.4}, "nearest_atom_to_that_site_now_A": 2.4, "As_to_that_A": 2.4, "over_the_lowest_form_eV": {"r²SCAN": 0.0}}, {"form": "B", "As": {"neighbours_A": {"Mo": [2.54, 2.61, 2.64, 2.64, 2.76], "Si": [2.63, 2.63, 2.69, 2.78, 3.04, 3.04, 3.32, 3.32]}, "next_atom_beyond_those_A": 4.07, "Voronoi_volume_A3": 15.3, "from_the_nearest_Si_site_A": 0.17, "Bader_charge_e": -0.5}, "emptiest_Si_site_before_it_was_emptied": {"neighbours_A": {"Si": [2.58, 2.63, 2.63, 2.63, 2.63, 3.2, 3.2, 3.2, 3.2], "Mo": [2.6, 2.6, 2.6, 2.6, 2.62]}, "next_atom_beyond_those_A": 4.11, "Voronoi_volume_A3": 13.4}, "nearest_atom_to_that_site_now_A": 2.45, "As_to_that_A": 2.46, "over_the_lowest_form_eV": {"r²SCAN": 0.18}}, {"form": "C", "As": {"neighbours_A": {"Mo": [2.58, 2.58, 2.63, 2.63, 2.64], "Si": [2.63, 2.64, 2.64, 2.71, 2.71, 3.21, 3.21, 3.33]}, "next_atom_beyond_those_A": 3.99, "Voronoi_volume_A3": 14.0, "from_the_nearest_Si_site_A": 0.06, "Bader_charge_e": -0.58}, "emptiest_Si_site_before_it_was_emptied": {"neighbours_A": {"Si": [2.58, 2.63, 2.63, 2.63, 2.63, 3.2, 3.2, 3.2, 3.2], "Mo": [2.6, 2.6, 2.6, 2.6, 2.62]}, "next_atom_beyond_those_A": 4.11, "Voronoi_volume_A3": 13.4}, "nearest_atom_to_that_site_now_A": 2.46, "As_to_that_A": 3.14, "over_the_lowest_form_eV": {"r²SCAN": 0.35}}], "main_hops": [{"hop": 1, "between_forms": ["B", "B"], "atoms_that_move_A": [["As", 2.3]], "As_at_the_top": {"neighbours_A": {"Mo": [2.4, 2.4], "Si": [2.45, 2.46]}, "next_atom_beyond_those_A": 2.91, "Voronoi_volume_A3": 16.9, "Bader_charge_e": -0.49}, "top_over_its_two_ends_eV": {"r²SCAN": [0.63, 0.63]}, "top_over_the_lowest_form_eV": {"r²SCAN": 0.81}}, {"hop": 2, "between_forms": ["B", "C"], "atoms_that_move_A": [["Si", 2.43]], "Si_at_the_top": {"neighbours_A": {"Mo": [2.37, 2.4], "Si": [2.38, 2.4]}, "next_atom_beyond_those_A": 2.85, "Voronoi_volume_A3": 16.5, "Bader_charge_e": 0.03}, "top_over_its_two_ends_eV": {"r²SCAN": [0.73, 0.56]}, "top_over_the_lowest_form_eV": {"r²SCAN": 0.91}}], "lowest_route_in_any_direction": {"hops_in_a_repeat": 10, "repeat_A": 4.53, "highest_hop": 2, "migration_barrier_eV": {"r²SCAN": 0.91, "PBEsol": 0.91, "RPBE": 0.83}}}], "at_the_boundary": [{"defect": "As in place of Si, with one Si vacancy", "searched": {"PET-MAD": {"starts": 174, "forms": 153, "paths": 380}, "r²SCAN": {"forms": 35, "paths": 22, "further_tops_looked_at": 28}}, "forms": [{"form": "A", "As": {"height_A": 1.89, "neighbours_A": {"Mo": [2.56, 2.56, 2.57, 2.57, 2.77], "Si": [2.74, 2.74, 2.74, 2.75, 3.18, 3.19, 3.21, 3.21]}, "next_atom_beyond_those_A": 3.82, "Voronoi_volume_A3": 15.3, "from_the_nearest_Si_site_A": 0.18, "Bader_charge_e": -0.57}, "emptiest_Si_site_before_it_was_emptied": {"height_A": 0.0, "neighbours_A": {"Si": [2.57, 2.57, 2.69, 2.69, 3.2, 3.2, 3.24, 3.24], "Mo": [2.57, 2.57, 2.58, 2.58, 2.66, 2.66]}, "next_atom_beyond_those_A": 4.03, "Voronoi_volume_A3": 13.4}, "nearest_atom_to_that_site_now_A": 2.39, "As_to_that_A": 2.39, "over_the_lowest_form_eV": {"r²SCAN": 0.0}}, {"form": "B", "As": {"height_A": 1.91, "neighbours_A": {"Mo": [2.57, 2.61, 2.63, 2.65, 2.71], "Si": [2.62, 2.64, 2.69, 2.74, 3.09, 3.16, 3.28, 3.28]}, "next_atom_beyond_those_A": 3.86, "Voronoi_volume_A3": 15.4, "from_the_nearest_Si_site_A": 0.12, "Bader_charge_e": -0.5}, "emptiest_Si_site_before_it_was_emptied": {"height_A": 0.0, "neighbours_A": {"Mo": [2.58, 2.58, 2.64, 2.64], "Si": [2.58, 2.58, 2.63, 2.63, 2.69, 2.69, 3.17, 3.17, 3.2, 3.2]}, "next_atom_beyond_those_A": 4.03, "Voronoi_volume_A3": 13.5}, "nearest_atom_to_that_site_now_A": 2.46, "As_to_that_A": 2.46, "over_the_lowest_form_eV": {"r²SCAN": 0.57}}, {"form": "C", "As": {"height_A": 3.88, "neighbours_A": {"Mo": [2.56, 2.56, 2.58, 2.58, 2.79], "Si": [2.75, 2.76, 2.76, 2.76, 3.19, 3.21, 3.22, 3.22]}, "next_atom_beyond_those_A": 3.95, "Voronoi_volume_A3": 15.5, "from_the_nearest_Si_site_A": 0.19, "Bader_charge_e": -0.56}, "emptiest_Si_site_before_it_was_emptied": {"height_A": 2.02, "neighbours_A": {"Si": [2.58, 2.59, 2.62, 2.63, 2.63, 3.2, 3.2, 3.2, 3.24], "Mo": [2.59, 2.61, 2.61, 2.61, 2.63]}, "next_atom_beyond_those_A": 4.04, "Voronoi_volume_A3": 13.3}, "nearest_atom_to_that_site_now_A": 2.4, "As_to_that_A": 2.4, "over_the_lowest_form_eV": {"r²SCAN": 0.89}}, {"form": "D", "As": {"height_A": 0.13, "neighbours_A": {"Mo": [2.54, 2.61, 2.63, 2.74], "Si": [2.62, 2.67, 2.69, 2.77, 2.83, 3.01, 3.02, 3.25, 3.31]}, "next_atom_beyond_those_A": 4.01, "Voronoi_volume_A3": 15.5, "from_the_nearest_Si_site_A": 0.18, "Bader_charge_e": -0.53}, "emptiest_Si_site_before_it_was_emptied": {"height_A": 2.02, "neighbours_A": {"Si": [2.58, 2.59, 2.62, 2.63, 2.63, 3.2, 3.2, 3.2, 3.24], "Mo": [2.59, 2.61, 2.61, 2.61, 2.63]}, "next_atom_beyond_those_A": 4.04, "Voronoi_volume_A3": 13.3}, "nearest_atom_to_that_site_now_A": 2.4, "As_to_that_A": 2.4, "over_the_lowest_form_eV": {"r²SCAN": 0.94}}, {"form": "E", "As": {"height_A": 0.04, "neighbours_A": {"Mo": [2.55, 2.55, 2.65, 2.71], "Si": [2.62, 2.63, 2.67, 2.68, 2.77, 2.77, 3.15, 3.2, 3.2]}, "next_atom_beyond_those_A": 3.86, "Voronoi_volume_A3": 14.2, "from_the_nearest_Si_site_A": 0.09, "Bader_charge_e": -0.59}, "emptiest_Si_site_before_it_was_emptied": {"height_A": 2.02, "neighbours_A": {"Si": [2.57, 2.62, 2.62, 2.62, 2.63, 3.17, 3.19, 3.2, 3.2], "Mo": [2.59, 2.59, 2.62, 2.63, 2.63]}, "next_atom_beyond_those_A": 4.04, "Voronoi_volume_A3": 13.3}, "nearest_atom_to_that_site_now_A": 2.42, "As_to_that_A": 3.08, "over_the_lowest_form_eV": {"r²SCAN": 1.38}}, {"form": "F", "As": {"height_A": 2.18, "neighbours_A": {"Mo": [2.56, 2.56, 2.58, 2.58, 2.77], "Si": [2.75, 2.75, 2.76, 2.76, 3.19, 3.23, 3.23, 3.28]}, "next_atom_beyond_those_A": 3.94, "Voronoi_volume_A3": 15.6, "from_the_nearest_Si_site_A": 0.18, "Bader_charge_e": -0.54}, "emptiest_Si_site_before_it_was_emptied": {"height_A": 4.03, "neighbours_A": {"Mo": [2.59, 2.6, 2.6, 2.62, 2.62], "Si": [2.59, 2.63, 2.63, 2.63, 2.63, 3.19, 3.2, 3.2, 3.2]}, "next_atom_beyond_those_A": 4.11, "Voronoi_volume_A3": 13.4}, "nearest_atom_to_that_site_now_A": 2.42, "As_to_that_A": 2.42, "over_the_lowest_form_eV": {"r²SCAN": 1.47}}, {"form": "G", "As": {"height_A": 2.02, "neighbours_A": {"Mo": [2.51, 2.61, 2.61, 2.62, 2.63], "Si": [2.64, 2.66, 2.68, 2.68, 2.72, 3.2, 3.22, 3.25, 3.31]}, "next_atom_beyond_those_A": 4.03, "Voronoi_volume_A3": 13.7, "from_the_nearest_Si_site_A": 0.04, "Bader_charge_e": -0.51}, "emptiest_Si_site_before_it_was_emptied": {"height_A": 2.02, "neighbours_A": {"Si": [2.57, 2.62, 2.62, 2.62, 2.63, 3.17, 3.19, 3.2, 3.2], "Mo": [2.59, 2.59, 2.62, 2.63, 2.63]}, "next_atom_beyond_those_A": 4.04, "Voronoi_volume_A3": 13.3}, "nearest_atom_to_that_site_now_A": 2.42, "As_to_that_A": 5.23, "over_the_lowest_form_eV": {"r²SCAN": 1.66}}, {"form": "H", "As": {"height_A": 2.04, "neighbours_A": {"Mo": [2.57, 2.58, 2.6, 2.62, 2.63], "Si": [2.65, 2.68, 2.69, 2.7, 2.7, 3.2, 3.21, 3.24, 3.28]}, "next_atom_beyond_those_A": 4.06, "Voronoi_volume_A3": 13.8, "from_the_nearest_Si_site_A": 0.04, "Bader_charge_e": -0.53}, "emptiest_Si_site_before_it_was_emptied": {"height_A": 4.06, "neighbours_A": {"Si": [2.57, 2.62, 2.62, 2.63, 2.63, 3.2, 3.2, 3.2, 3.2], "Mo": [2.6, 2.6, 2.61, 2.61, 2.63]}, "next_atom_beyond_those_A": 4.1, "Voronoi_volume_A3": 13.4}, "nearest_atom_to_that_site_now_A": 2.43, "As_to_that_A": 4.55, "over_the_lowest_form_eV": {"r²SCAN": 1.95}}], "main_hops": [{"hop": 1, "between_forms": ["B", "D"], "atoms_that_move_A": [["As", 2.28]], "As_at_the_top": {"height_A": 0.86, "neighbours_A": {"Mo": [2.39, 2.43, 2.69], "Si": [2.44, 2.53]}, "next_atom_beyond_those_A": 2.96, "Voronoi_volume_A3": 16.9, "Bader_charge_e": -0.49}, "top_over_its_two_ends_eV": {"r²SCAN": [0.92, 0.55]}, "top_over_the_lowest_form_eV": {"r²SCAN": 1.49}}, {"hop": 2, "between_forms": ["E", "D"], "atoms_that_move_A": [["Si", 2.41]], "Si_at_the_top": {"height_A": 2.23, "neighbours_A": {"Mo": [2.37, 2.44, 2.69], "Si": [2.37, 2.46, 2.96], "As": [2.78]}, "next_atom_beyond_those_A": 3.1, "Voronoi_volume_A3": 16.2, "Bader_charge_e": 0.05}, "top_over_its_two_ends_eV": {"r²SCAN": [0.36, 0.8]}, "top_over_the_lowest_form_eV": {"r²SCAN": 1.74}}, {"hop": 3, "between_forms": ["one that isn't listed", "E"], "atoms_that_move_A": [["Si", 2.42]], "Si_at_the_top": {"height_A": 2.22, "neighbours_A": {"Mo": [2.37, 2.44, 2.69], "Si": [2.37, 2.46, 2.96], "As": [2.77]}, "next_atom_beyond_those_A": 3.09, "Voronoi_volume_A3": 16.1, "Bader_charge_e": 0.06}, "top_over_the_lowest_form_eV": {"r²SCAN": 1.75}}, {"hop": 4, "between_forms": ["F", "C"], "atoms_that_move_A": [["As", 2.23]], "As_at_the_top": {"height_A": 2.89, "neighbours_A": {"Mo": [2.38, 2.38, 2.42, 2.42]}, "next_atom_beyond_those_A": 3.24, "Voronoi_volume_A3": 17.2, "Bader_charge_e": -0.39}, "top_over_its_two_ends_eV": {"r²SCAN": [0.76, 1.34]}, "top_over_the_lowest_form_eV": {"r²SCAN": 2.23}}, {"hop": 5, "between_forms": ["G", "one that isn't listed"], "atoms_that_move_A": [["Si", 2.3]], "Si_at_the_top": {"height_A": 0.85, "neighbours_A": {"Mo": [2.37, 2.37, 2.38, 2.39]}, "next_atom_beyond_those_A": 2.97, "Voronoi_volume_A3": 17.0, "Bader_charge_e": 0.05}, "top_over_the_lowest_form_eV": {"r²SCAN": 2.32}}, {"hop": 6, "between_forms": ["H", "G"], "atoms_that_move_A": [["Si", 2.33]], "Si_at_the_top": {"height_A": 3.0, "neighbours_A": {"Mo": [2.38, 2.4], "Si": [2.48, 2.52, 2.67, 2.73]}, "next_atom_beyond_those_A": 3.0, "Voronoi_volume_A3": 16.4, "Bader_charge_e": 0.04}, "top_over_its_two_ends_eV": {"r²SCAN": [0.42, 0.72]}, "top_over_the_lowest_form_eV": {"r²SCAN": 2.38}}], "lowest_route_along_[010]": {"hops_in_a_repeat": 6, "repeat_A": {"[010]": 3.2, "[-301]": 0.0}, "highest_hop": 3, "migration_barrier_eV": {"r²SCAN": 1.75, "PBEsol": 1.62, "RPBE": 1.55}}, "lowest_route_along_[-301]": {"hops_in_a_repeat": 20, "repeat_A": {"[010]": 1.6, "[-301]": 6.19}, "highest_hop": 6, "migration_barrier_eV": {"r²SCAN": 2.38, "PBEsol": 2.15, "RPBE": 2.1}}}], "result": {"in the perfect crystal": {"migration_barrier_eV": {"r²SCAN": 0.91, "PBEsol": 0.91, "RPBE": 0.83}}, "along [010]": {"migration_barrier_eV": {"r²SCAN": 1.75, "PBEsol": 1.62, "RPBE": 1.55}}, "along [-301]": {"migration_barrier_eV": {"r²SCAN": 2.38, "PBEsol": 2.15, "RPBE": 2.1}}, "segregation_energy_eV_negative_if_bound": {"r²SCAN": -1.42, "PBEsol": -1.34, "RPBE": -1.28}, "easiest_top_over_the_lowest_state_in_the_perfect_crystal_eV": {"r²SCAN": 0.33, "PBEsol": 0.28, "RPBE": 0.27}, "easiest_direction_less_the_perfect_crystal_eV": {"r²SCAN": 0.84, "PBEsol": 0.71, "RPBE": 0.73}, "agreement": "The methods agree on the sign. In r²SCAN, PBEsol and RPBE the migration barrier is higher along the boundary. They span 0.13 eV, or 15% of the largest.", "with_the_segregation_energy_counted": {"about": "That difference plus the segregation energy is the change in the activation energy of the flux that this defect carries, while it's dilute and in equilibrium with the perfect crystal. A strongly bound one soon fills its sites, and then gains less. Another defect may carry more.", "easiest_direction_less_the_perfect_crystal_eV": {"r²SCAN": -0.58, "PBEsol": -0.64, "RPBE": -0.55}, "agreement": "The methods agree on the sign. In r²SCAN, PBEsol and RPBE that flux has a lower activation energy along the boundary. They span 0.09 eV, or 14% of the largest."}, "log10_rates": {"about": "The common logarithm of (kT/h) exp(−E/kT), per second, with that migration barrier as E. The prefactor is assumed, and entropies and correlation are left out, so it may be off by a few powers of ten. It's for a defect that is already there.", "at_100_C": {"easiest direction": {"r²SCAN": -10.7, "PBEsol": -9.0, "RPBE": -8.0, "spread": 2.7}, "perfect crystal": {"r²SCAN": 0.6, "PBEsol": 0.6, "RPBE": 1.7, "spread": 1.1}}, "at_400_C": {"easiest direction": {"r²SCAN": 0.0, "PBEsol": 1.0, "RPBE": 1.5, "spread": 1.5}, "perfect crystal": {"r²SCAN": 6.3, "PBEsol": 6.3, "RPBE": 6.9, "spread": 0.6}}}}, "structures": {"of": "As in place of Si, with one Si vacancy, at the boundary, relaxed in r²SCAN", "cell_A": [[8.0044, 6.1925, 0.0], [-8.0044, 6.1925, 0.0], [0.0, 0.0, 24.2458]], "boundary_at_z_A": 12.12, "symbols": "Mo Mo Mo Mo Mo Si Si Si Si Si Si Si Si Si Si Mo Mo Mo Mo Mo Mo Mo Mo Mo Mo Mo Mo Mo Mo Mo Mo Mo Mo Mo Mo Mo Mo Mo Mo Mo Mo Mo Mo Mo Mo Mo Mo Mo Mo Mo Mo Mo Mo Mo Mo Mo Mo Mo Mo Mo Mo Mo Mo Mo Mo Mo Mo Mo Mo Mo Si Si Si Si Si Si Si Si Si Si Si Si Si Si Si Si Si Si Si Si Si Si Si Si Si Si Si Si Si Si Si Si Si Si Si Si Si Si Si Si Si Si Si Si Si Si Si Si Si Si Si Si Si Si Si Si Si Si Si Si Si Si Si Si Si Si Si Si Si Si Si Si Si Si Si Si Si Si Si Si Si Si Si Si Si Si Si Si Si Si Si Si Si Si Si Si Si Si Si Si Si Si Si Si Si Si Si Si As", "lowest_form_A": [[-2.4, 10.54, 0.0], [0.8, 10.54, 0.0], [2.4, 4.34, 0.0], [4.0, 10.54, 0.0], [7.2, 10.54, 0.0], [-2.4, 6.36, 0.0], [-4.0, 8.53, 0.0], [0.8, 6.36, 0.0], [-0.8, 8.53, 0.0], [2.4, 0.17, 0.0], [0.8, 2.33, 0.0], [4.0, 6.36, 0.0], [2.4, 8.53, 0.0], [7.2, 6.36, 0.0], [5.6, 8.53, 0.0], [-2.37, 8.06, 2.02], [-0.78, 11.78, 4.04], [-3.99, 9.3, 6.06], [-3.99, 6.83, 8.1], [-2.35, 10.55, 10.06], [-2.37, 8.01, 12.13], [-2.37, 10.55, 14.17], [-4.01, 6.82, 16.15], [-0.81, 9.29, 18.18], [-0.82, 11.77, 20.21], [-2.44, 8.05, 22.23], [0.84, 8.06, 2.02], [2.42, 11.78, 4.04], [-0.78, 9.3, 6.06], [-0.79, 6.81, 8.08], [0.81, 10.53, 10.12], [0.81, 8.06, 12.12], [0.8, 10.53, 14.13], [-0.81, 6.81, 16.17], [2.39, 9.3, 18.18], [2.38, 11.77, 20.21], [0.76, 8.05, 22.22], [2.44, 1.86, 2.02], [4.02, 5.58, 4.04], [0.81, 3.1, 6.06], [0.81, 0.62, 8.08], [2.37, 4.36, 10.06], [2.37, 1.82, 12.13], [2.35, 4.35, 14.17], [0.78, 0.62, 16.17], [3.99, 3.1, 18.19], [3.98, 5.58, 20.21], [2.36, 1.86, 22.23], [4.04, 8.06, 2.02], [5.62, 11.78, 4.04], [2.42, 9.3, 6.06], [2.42, 6.82, 8.09], [4.01, 10.54, 10.11], [4.0, 8.07, 12.12], [3.99, 10.53, 14.14], [2.39, 6.82, 16.16], [5.59, 9.3, 18.18], [5.59, 11.77, 20.21], [3.96, 8.05, 22.23], [7.24, 8.06, 2.02], [8.82, 11.78, 4.04], [5.62, 9.3, 6.06], [5.61, 6.82, 8.09], [7.21, 10.53, 10.12], [7.2, 8.06, 12.12], [7.19, 10.53, 14.13], [5.59, 6.82, 16.16], [8.79, 9.29, 18.18], [8.79, 11.77, 20.21], [7.17, 8.05, 22.22], [-0.78, 10.11, 2.02], [-2.38, 12.19, 2.02], [-3.99, 7.64, 4.03], [-2.38, 9.72, 4.06], [-2.39, 11.35, 6.05], [-2.39, 7.24, 6.08], [-2.36, 8.89, 8.06], [-0.8, 10.95, 8.11], [-2.37, 6.38, 10.13], [-2.43, 12.22, 12.12], [-0.84, 10.05, 12.13], [-4.01, 8.56, 14.06], [-2.42, 6.41, 14.14], [-0.83, 10.94, 16.13], [-2.42, 8.87, 16.16], [-2.42, 7.24, 18.16], [-2.42, 11.35, 18.19], [-2.42, 9.72, 20.18], [-4.02, 7.63, 20.21], [-2.42, 12.19, 22.22], [-0.82, 10.11, 22.22], [2.42, 10.11, 2.02], [0.82, 12.19, 2.02], [-0.78, 7.63, 4.03], [0.82, 9.72, 4.06], [0.81, 11.35, 6.06], [0.82, 7.24, 6.08], [0.82, 8.87, 8.08], [2.41, 10.96, 8.11], [0.8, 6.4, 10.12], [-0.79, 8.48, 10.11], [0.8, 12.24, 12.14], [2.4, 10.07, 12.13], [-0.82, 8.48, 14.14], [0.79, 6.4, 14.13], [2.39, 10.96, 16.14], [0.79, 8.87, 16.17], [0.79, 7.24, 18.16], [0.78, 11.35, 18.19], [0.78, 9.72, 20.18], [-0.82, 7.63, 20.21], [0.78, 12.19, 22.22], [2.38, 10.11, 22.22], [4.02, 3.92, 2.02], [2.42, 6.0, 2.02], [0.82, 1.44, 4.03], [2.42, 3.53, 4.06], [2.42, 5.16, 6.05], [2.42, 1.05, 6.09], [2.38, 2.7, 8.06], [4.01, 4.77, 8.1], [2.38, 0.19, 10.13], [0.8, 2.28, 10.11], [2.43, 6.03, 12.12], [0.8, 2.29, 14.14], [2.4, 0.22, 14.14], [3.99, 4.75, 16.13], [2.4, 2.68, 16.16], [2.39, 1.05, 18.16], [2.39, 5.15, 18.19], [2.38, 3.52, 20.18], [0.78, 1.44, 20.21], [2.38, 6.0, 22.22], [3.98, 3.92, 22.22], [5.62, 10.11, 2.02], [4.02, 12.19, 2.02], [2.42, 7.64, 4.03], [4.02, 9.72, 4.06], [4.02, 11.36, 6.06], [4.02, 7.24, 6.08], [4.01, 8.87, 8.08], [5.61, 10.96, 8.1], [4.01, 6.35, 10.15], [2.42, 8.47, 10.11], [4.0, 12.23, 12.13], [5.61, 10.07, 12.13], [2.4, 8.47, 14.14], [4.0, 6.34, 14.1], [5.6, 10.96, 16.14], [3.99, 8.87, 16.17], [3.99, 7.24, 18.16], [3.99, 11.35, 18.19], [3.98, 9.72, 20.19], [2.39, 7.63, 20.21], [3.98, 12.19, 22.22], [5.58, 10.11, 22.22], [8.82, 10.11, 2.02], [7.22, 12.19, 2.02], [5.62, 7.64, 4.03], [7.22, 9.72, 4.06], [7.22, 11.35, 6.06], [7.22, 7.24, 6.08], [7.21, 8.87, 8.08], [8.82, 10.95, 8.11], [7.22, 6.4, 10.12], [5.6, 8.47, 10.11], [7.2, 12.24, 12.13], [8.84, 10.05, 12.13], [5.59, 8.47, 14.14], [7.2, 6.4, 14.13], [8.81, 10.94, 16.13], [7.19, 8.87, 16.17], [7.19, 7.24, 18.16], [7.19, 11.35, 18.19], [7.19, 9.72, 20.18], [5.59, 7.63, 20.21], [7.18, 12.19, 22.22], [8.79, 10.11, 22.22], [-4.0, 8.59, 10.24]], "top_of_the_easiest_route_A": [[-2.4, 10.54, 0.0], [0.8, 10.54, 0.0], [2.4, 4.34, 0.0], [4.0, 10.54, 0.0], [7.2, 10.54, 0.0], [-2.4, 6.36, 0.0], [-4.0, 8.53, 0.0], [0.8, 6.36, 0.0], [-0.8, 8.53, 0.0], [2.4, 0.17, 0.0], [0.8, 2.33, 0.0], [4.0, 6.36, 0.0], [2.4, 8.53, 0.0], [7.2, 6.36, 0.0], [5.6, 8.53, 0.0], [-2.41, 8.06, 2.02], [-0.8, 11.78, 4.03], [-4.01, 9.3, 6.06], [-4.01, 6.82, 8.08], [-2.42, 10.54, 10.09], [-2.41, 8.08, 12.11], [-2.37, 10.51, 14.15], [-3.99, 6.82, 16.17], [-0.79, 9.29, 18.2], [-0.79, 11.78, 20.22], [-2.4, 8.06, 22.23], [0.8, 8.06, 2.02], [2.4, 11.78, 4.04], [-0.81, 9.3, 6.06], [-0.81, 6.82, 8.08], [0.79, 10.54, 10.1], [0.79, 8.08, 12.11], [0.78, 10.56, 14.15], [-0.8, 6.82, 16.17], [2.41, 9.3, 18.18], [2.41, 11.77, 20.21], [0.8, 8.06, 22.23], [2.4, 1.86, 2.02], [4.0, 5.58, 4.03], [0.79, 3.11, 6.06], [0.8, 0.62, 8.07], [2.39, 4.35, 10.09], [2.4, 1.87, 12.12], [2.37, 4.3, 14.14], [0.82, 0.62, 16.18], [4.0, 3.1, 18.18], [4.0, 5.58, 20.22], [2.41, 1.86, 22.23], [4.0, 8.06, 2.02], [5.6, 11.78, 4.04], [2.39, 9.3, 6.06], [2.38, 6.82, 8.06], [4.0, 10.54, 10.1], [3.96, 8.08, 12.05], [3.95, 10.58, 14.13], [2.4, 6.83, 16.16], [5.61, 9.3, 18.2], [5.61, 11.78, 20.21], [4.01, 8.06, 22.23], [7.2, 8.06, 2.02], [8.8, 11.78, 4.03], [5.6, 9.3, 6.06], [5.6, 6.82, 8.07], [7.2, 10.54, 10.11], [7.23, 8.05, 12.07], [7.25, 10.61, 14.12], [5.63, 6.79, 16.25], [8.8, 9.3, 18.19], [8.81, 11.78, 20.21], [7.21, 8.06, 22.23], [-0.8, 10.11, 2.02], [-2.4, 12.19, 2.02], [-4.01, 7.64, 4.03], [-2.41, 9.72, 4.05], [-2.41, 11.35, 6.04], [-2.41, 7.24, 6.08], [-2.41, 8.88, 8.07], [-0.81, 10.96, 8.09], [-2.41, 6.4, 10.12], [-4.01, 8.49, 10.11], [-0.78, 10.05, 12.12], [-4.0, 8.49, 14.16], [-2.4, 6.4, 14.13], [-0.8, 10.95, 16.16], [-2.4, 8.89, 16.18], [-2.39, 7.24, 18.16], [-2.4, 11.34, 18.2], [-2.4, 9.72, 20.19], [-4.0, 7.63, 20.21], [-2.4, 12.19, 22.23], [-0.8, 10.11, 22.22], [2.4, 10.11, 2.02], [0.8, 12.19, 2.02], [-0.81, 7.64, 4.03], [0.8, 9.72, 4.05], [0.8, 11.35, 6.05], [0.79, 7.24, 6.07], [0.79, 8.88, 8.07], [2.4, 10.96, 8.1], [0.8, 6.4, 10.12], [-0.82, 8.49, 10.1], [0.79, 12.24, 12.14], [2.38, 10.1, 12.11], [-0.83, 8.5, 14.15], [0.82, 6.39, 14.13], [2.4, 10.97, 16.16], [0.8, 8.88, 16.18], [0.81, 7.24, 18.16], [0.8, 11.35, 18.2], [0.81, 9.72, 20.19], [-0.79, 7.63, 20.21], [0.8, 12.19, 22.23], [2.4, 10.11, 22.22], [4.0, 3.92, 2.02], [2.4, 6.0, 2.02], [0.8, 1.44, 4.03], [2.4, 3.53, 4.05], [2.39, 5.16, 6.04], [2.4, 1.05, 6.07], [2.39, 2.68, 8.07], [4.0, 4.77, 8.09], [2.4, 0.21, 10.11], [0.79, 2.28, 10.12], [2.44, 6.04, 12.17], [3.96, 3.88, 12.15], [0.77, 2.31, 14.14], [2.41, 0.21, 14.14], [4.0, 4.79, 16.08], [2.4, 2.68, 16.17], [2.41, 1.05, 18.17], [2.42, 5.16, 18.18], [2.4, 3.52, 20.18], [0.81, 1.44, 20.22], [2.4, 6.0, 22.22], [4.0, 3.92, 22.22], [5.6, 10.11, 2.02], [4.0, 12.19, 2.02], [2.4, 7.64, 4.03], [4.0, 9.72, 4.05], [4.0, 11.35, 6.05], [3.99, 7.24, 6.07], [4.0, 8.88, 8.07], [5.6, 10.96, 8.1], [3.95, 6.42, 10.06], [2.38, 8.48, 10.09], [4.0, 12.24, 12.13], [5.61, 9.98, 12.23], [2.29, 8.52, 14.12], [5.62, 10.93, 16.1], [4.06, 8.93, 16.2], [4.0, 7.24, 18.18], [4.02, 11.35, 18.19], [4.01, 9.72, 20.19], [2.4, 7.63, 20.22], [4.01, 12.19, 22.22], [5.61, 10.11, 22.22], [8.8, 10.11, 2.02], [7.2, 12.19, 2.02], [5.6, 7.64, 4.03], [7.2, 9.72, 4.05], [7.2, 11.35, 6.05], [7.2, 7.24, 6.07], [7.2, 8.88, 8.07], [8.79, 10.96, 8.1], [7.22, 6.42, 10.08], [5.6, 8.49, 10.1], [7.2, 12.26, 12.13], [8.82, 10.07, 12.12], [4.33, 7.34, 14.35], [7.17, 6.52, 14.22], [8.82, 10.96, 16.15], [7.16, 8.85, 16.11], [7.23, 7.25, 18.19], [7.2, 11.35, 18.18], [7.21, 9.72, 20.19], [5.61, 7.63, 20.22], [7.21, 12.19, 22.22], [8.81, 10.11, 22.22], [-2.45, 12.28, 12.19]]}, "run_times": ["search for forms and paths on the learned potential PET-MAD (179 atoms): 1,411 s on 16 vCPUs (AMD EPYC).", "r²SCAN relaxations of forms, paths and saddles in the DFT code, 16 runs (179 atoms): 10 to 189 s each on one H100.", "force constants on the learned potential PET-MAD, from which DFT's optimiser starts, 11 runs (179 atoms): 52 to 416 s each on 8 vCPUs (AMD EPYC, Intel Xeon).", "search for forms and paths on the learned potential PET-MAD, 15 runs (80 to 179 atoms): 2 to 323 s each on 8 vCPUs (AMD EPYC, Intel Xeon).", "r²SCAN single point, with a search for lower electronic states, in the DFT code, 16 runs (179 to 432 atoms): 32 to 69 s each on one H100.", "PBEsol stresses of the perfect crystal, for its lattice, in the DFT code (3 atoms): 20 s on 16 vCPUs (AMD EPYC).", "PBEsol single point, with a search for lower electronic states, in the DFT code, 7 runs (179 to 432 atoms): 18 to 35 s each on one H100.", "RPBE stresses of the perfect crystal, for its lattice, in the DFT code (3 atoms): 19 s on 16 vCPUs (AMD EPYC).", "RPBE single point, with a search for lower electronic states, in the DFT code, 7 runs (179 to 432 atoms): 18 to 32 s each on one H100.", "r²SCAN single point, with a search for lower electronic states, in the DFT code (180 atoms): 566 s on 16 vCPUs (AMD EPYC).", "PBEsol single point, with a search for lower electronic states, in the DFT code (180 atoms): 156 s on 16 vCPUs (AMD EPYC).", "RPBE single point, with a search for lower electronic states, in the DFT code (180 atoms): 185 s on 16 vCPUs (AMD EPYC).", "r²SCAN relaxations of forms, paths and saddles in the DFT code, 3 runs (80 atoms): 253 to 611 s each on 8 vCPUs (AMD EPYC 9755).", "r²SCAN single point, with a search for lower electronic states, in the DFT code, 7 runs (80 to 81 atoms): 231 to 404 s each on 8 vCPUs (AMD EPYC, AMD EPYC 9755, Intel Xeon, Intel Xeon 6975P-C).", "PBEsol single point, with a search for lower electronic states, in the DFT code, 4 runs (80 to 81 atoms): 78 to 127 s each on 8 vCPUs (AMD EPYC, Intel Xeon).", "RPBE single point, with a search for lower electronic states, in the DFT code, 4 runs (80 to 81 atoms): 91 to 116 s each on 8 vCPUs (AMD EPYC, AMD EPYC 9755).", "r²SCAN relaxation (80 atoms): 180 s on 8 vCPUs (Intel Xeon).", "rev-vdW-DF2 stresses of the perfect crystal, for its lattice, in the DFT code (3 atoms): 36 s on 16 vCPUs (Intel Xeon).", "rev-vdW-DF2 single point, with a search for lower electronic states, in the DFT code, 2 runs (80 to 81 atoms): 107 to 112 s each on 8 vCPUs (AMD EPYC).", "r²SCAN relaxation (431 atoms): 18 s on one H100.", "rev-vdW-DF2 single point, with a search for lower electronic states, in the DFT code, 2 runs (431 to 432 atoms): 26 to 34 s each on one H100."]}